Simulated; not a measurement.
{"formula": "La3AuGeS7", "space_group": "P6_3", "property": "orbital make-up of the electronic states", "method": {"name": "r²SCAN, with Löwdin's projections of the states", "program": "our DFT code", "known_error": "In our tests on 61 crystals, our DFT code and VASP agreed within 0.05 eV on a centre and 1 point on a share nine times in ten, but another choice of orbitals often changes a share by 10 to 60% of itself, and typically moves a centre by 0.1 eV, or by 0.3 for an early metal's d and 0.7 for a metal's p."}, "notes": ["Our DFT code projects the states on free atoms' orbitals, made orthogonal by Löwdin's method, and our own script averages over energy, so counts and shares are approximate.", "A shell's centre is the mean energy of the middle 80% of its filled states, over all its element's atoms, and its marks are the means around their 10% and 90% points. Its count includes its share of the bonds, so a formally empty shell has one too.", "Energies are from the valence-band top, and states are counted down to −12 eV, or −17 for La 5d, Ge 4s, Ge 4p and S 3p. A shell may have gaps between its marks, so its centre is a mean and needn't be a level. Weight in a distant band can pull a mark far out, and the centre too.", "The shares of the highest filled and the lowest empty state are means over any states that are degenerate with them. Those within 0.3 eV can differ, since a flatter band nearby can outweigh that state.", "The rest of the states lies in shells that aren't named, such as most elements' outer s, or in no orbital, as between the atoms. Most metals' empty p shells aren't projected on, so their neighbours' counts and shares take in part of that weight.", "The d shell of La is wide enough to take in part of the neighbours' states, so its weight in the filled states can be too high.", "The f shell of La is empty in the free atom, so its count is mixed in from other states, and its weight in the filled states depends much on the projection.", "r²SCAN puts the empty f levels of La too low, so their share of the lowest empty states can be too high.", "These states are calculated without spin–orbit coupling, which would split Au 5d.", "The remaining notes are on the crystal's structure and ground state.", "The gap in r²SCAN is typically 20 to 30% too narrow, by our tests.", "With spin–orbit coupling a gap in r²SCAN is usually too narrow, so it needn't be nearer the real one than the gap without."], "structure": {"cell": {"a": 10.455, "c": 5.931}, "sites": [["La", "6c", 0.1245, 0.358, 0], ["Au", "2a", 0, 0, 0.4753], ["Ge", "2b", "1/3", "2/3", 0.5855], ["S", "2b", "1/3", "2/3", 0.2163], ["S", "6c", 0.0913, 0.2642, 0.486], ["S", "6c", 0.1104, 0.5874, 0.7353]], "relaxed_in": "r²SCAN", "starting_structure": "a guess, made by putting other elements into another crystal's structure, and relaxing or resizing it with learned potentials"}, "values": {"filled_shells": {"La 5d": {"electrons_per_atom": 1.7, "centre_eV": null, "lower_mark_eV": null, "upper_mark_eV": -0.9}, "La 4f": {"electrons_per_atom": 0.2, "centre_eV": -1.45, "lower_mark_eV": -4.0, "upper_mark_eV": -0.3}, "Au 5d": {"electrons_per_atom": 9.6, "centre_eV": -3.42, "lower_mark_eV": -4.6, "upper_mark_eV": -0.8}, "Ge 4s": {"electrons_per_atom": 1.2, "centre_eV": -10.03, "lower_mark_eV": -13.9, "upper_mark_eV": -6.7}, "Ge 4p": {"electrons_per_atom": 2.2, "centre_eV": null, "lower_mark_eV": null, "upper_mark_eV": -3.0}, "S 3p": {"electrons_per_atom": 4.7, "centre_eV": -2.3, "lower_mark_eV": -4.8, "upper_mark_eV": -0.7}}, "shares_within_0.3_eV_of_the_valence_band_top_percent": {"S 3p": 64, "Au 5d": 22, "La 5d": 6, "La 4f": 4, "the rest": 4}, "shares_within_0.3_eV_of_the_conduction_band_bottom_percent": {"La 5d": 45, "La 4f": 18, "S 3p": 14, "Ge 4s": 9, "Ge 4p": 1, "the rest": 12}, "shares_of_the_highest_filled_state_percent": {"Au 5d": 57, "S 3p": 31, "La 5d": 2, "La 4f": 1, "the rest": 8}, "shares_of_the_lowest_empty_state_percent": {"La 5d": 74, "La 4f": 11, "Ge 4p": 3, "S 3p": 2, "the rest": 11}}, "ground_state": {"method": "r²SCAN", "program": "our DFT code", "energy_above_hull_meV_per_atom": 0, "magnetic_order": "none"}, "notes_on_the_results": {"notes": ["Part of La 5d lies far down, among the s bands, which pull its lower mark down to −11.7 eV, and can pull its centre too, which comes out at −3.39 eV, so neither is given as a value.", "Part of Ge 4p lies far down, among the s bands, which pull its lower mark down to −12.4 eV, and can pull its centre too, which comes out at −6.50 eV, so neither is given as a value."]}, "run_times": {"this_property": ["Our DFT code, r²SCAN single point with density of states (24 atoms, 45 k-points, 360-point k-mesh for the density of states): 2.0 min on 16 vCPUs (AMD EPYC)."]}}